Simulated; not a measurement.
{"series": "Competing phases: perovskite SrTiO₃ with n times 1 Y for Sr and 1 Al for Ti, with its cations in a quasi-random order, stress-free", "what_changes": "the share", "about": "These values are gathered from the members' own records, and the series may have further members that aren't given here. A pair of members is compared in the methods that have both. The methods disagree on it if two put it in opposite orders, each by more than any stated margin, and it's otherwise too close to tell if one is within that margin. Signs are counted likewise. A percentage is null where the mean size is within the margin. Agreement between methods doesn't show that they're right.", "quantities": [{"quantity": "its energy over the compounds into which it could split, in meV per formula unit", "methods_and_checks": ["DFT in VASP at 0 K, in small ordered cells, from structures that the learned potential PET-MAD proposed. Each functional has its own relaxations, but for HSE06, which is on the r²SCAN+rVV10 structures. For such cells it has no check against measurements. A doped cell is one arrangement in one shape of cell, either of which can decide the sign of a change."], "members": [{"member": "n = 1 in 8 formula units, Sr₇YTi₇AlO₂₄", "r²SCAN+rVV10": 104.5, "PBEsol": 92.1, "LDA": 88.6, "HSE06": 108.5}, {"member": "n = 2 in 8 formula units, Sr₆Y₂Ti₆Al₂O₂₄", "note": "As the cell repeats, its added Y and Al atoms form endless rows of sites under 4 Å apart.", "r²SCAN+rVV10": 164.6, "PBEsol": 147.3, "LDA": 142.1, "HSE06": 171.7}, {"member": "n = 3 in 8 formula units, Sr₅Y₃Ti₅Al₃O₂₄", "note": "As the cell repeats, its added Y and Al atoms form endless sheets of sites under 4 Å apart.", "r²SCAN+rVV10": 189.2, "PBEsol": 171.9, "LDA": 163.3, "HSE06": 201.2}, {"member": "n = 4 in 8 formula units, Sr₄Y₄Ti₄Al₄O₂₄", "note": "As the cell repeats, its added Y and Al atoms form an endless network of sites under 4 Å apart.", "r²SCAN+rVV10": 219.6, "PBEsol": 200.7, "LDA": 192.1, "HSE06": 233.4}, {"member": "n = 6 in 8 formula units, Sr₂Y₆Ti₂Al₆O₂₄", "note": "As the cell repeats, its remaining Sr and Ti atoms form endless rows of sites under 4 Å apart.", "r²SCAN+rVV10": 167.7, "PBEsol": 151.5, "LDA": 147.3, "HSE06": 174.1}], "agreement": {"margin": 1.5, "all methods": {"on_each_member's_sign": {"agree": 5, "disagree": 0}, "on_each_pair's_order": {"agree": 10, "disagree": 0}}, "PBEsol against r²SCAN+rVV10": {"on_each_member's_sign": {"agree": 5, "disagree": 0}, "on_each_pair's_order": {"agree": 10, "disagree": 0}, "mean_difference": -16.4, "mean_absolute_difference_as_percent_of_the_mean_size": 9.7, "mean_absolute_difference_in_changes_between_members_as_percent_of_their_mean_size": 5.5}, "LDA against r²SCAN+rVV10": {"on_each_member's_sign": {"agree": 5, "disagree": 0}, "on_each_pair's_order": {"agree": 10, "disagree": 0}, "mean_difference": -22.4, "mean_absolute_difference_as_percent_of_the_mean_size": 13.3, "mean_absolute_difference_in_changes_between_members_as_percent_of_their_mean_size": 11.3}, "HSE06 against r²SCAN+rVV10": {"on_each_member's_sign": {"agree": 5, "disagree": 0}, "on_each_pair's_order": {"agree": 10, "disagree": 0}, "mean_difference": 8.66, "mean_absolute_difference_as_percent_of_the_mean_size": 5.1, "mean_absolute_difference_in_changes_between_members_as_percent_of_their_mean_size": 9.9}}}]}